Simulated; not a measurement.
{"series": "Wet etching of In(OH)₂(H₂O)–PH₂ by OH⁻", "what_changes": "the number of explicit waters", "about": "These values are gathered from the members' own records, and the series may have further members that aren't given here. A pair of members is compared in the methods that have both. The methods disagree on it if two put it in opposite orders, each by more than any stated margin, and it's otherwise too close to tell if one is within that margin. Signs are counted likewise. A percentage is null where the mean size is within the margin. Agreement between methods doesn't show that they're right.", "quantities": [{"quantity": "the free-energy barrier at 25 °C, in kJ/mol, as the largest rise from the separate reactants, their complex or an intermediate", "methods_and_checks": ["Each cluster is a free molecule, whose name gives the bond that breaks after a dash, or as atoms 1 and 2 of its SMILES, and one step's rate isn't a film's etch rate. The functionals' values are def2-TZVPD single points by PySCF 2.15.1, in SMD water unless another continuum is named, on B3LYP-D4's structures, which a learned potential proposed, and with B3LYP-D4's vibrations. Any CCSD(T) is Psi4 1.11's DLPNO, with MP2's correction to the basis limit and ωB97M-V's solvation. The separate reactants are the cluster alone, and the etchant with its waters, each at 1 mol/L but for water, which is pure. Every method's barrier is along the path whose top is the lowest found by ωB97M-V, though it may start from a minimum beside that path, and every method's highest free energy is on that same path, which needn't be the lowest by the other methods. These calculations missed their check against measurements. ωB97M-V's barriers are 13 kJ/mol (17%) off on average for molecules in water, and order 49 of 53 clearly different pairs rightly, but its differences are about as far off as the measured ones are large. Against films' etch rates it's 27 kJ/mol (30%) off for Si, Ge and their compounds, and 44 (54%) too low for metals' oxides. It orders only 24 of 35 clear pairs of films rightly, and wrongly makes nitride faster than silica in dilute HF, and Ge slower than Si in H₂O₂.", "A metal starts with at most four neighbours here, fewer than it has in many solids, and so may react far more easily than its film. Its levels include its uptake of water, which is taken to be fast, so they aren't like for like with a nonmetal's. It can take up only the case's own few waters, which it shares with any second metal, so it may still have too few.", {"for": ["no further water molecules", "1 further water molecule"], "about": "The continuum alone hydrates a small ion too weakly, so with few waters the separate reactants lie too high, by tens of kJ/mol where there are none, and the levels above them are too low. The barrier can still be much higher, with so little water to carry a proton or hydrate the group that leaves."}, "Water's own path also runs in such a bath, so a barrier above water's doesn't mean that this etchant slows the step."], "members": [{"member": "no further water molecules", "note": "Hydrolysis.", "ωB97M-V": 104.9, "PBE0-D3(BJ)": 104.2, "r²SCAN-D4": 100.0, "LC-ωPBE-D3(BJ)": 105.7, "CCSD(T)": 106.0, "ωB97M-V in C-PCM": 110.6}, {"member": "1 further water molecule", "note": "Hydrolysis. Its record lists a doubt.", "ωB97M-V": 104.4, "PBE0-D3(BJ)": 113.0, "r²SCAN-D4": 103.9, "LC-ωPBE-D3(BJ)": 108.6, "CCSD(T)": 106.5, "ωB97M-V in C-PCM": 112.1}, {"member": "2 further water molecules", "note": "Hydrolysis. Its record lists a doubt.", "ωB97M-V": 103.7, "PBE0-D3(BJ)": 113.4, "r²SCAN-D4": 100.5, "LC-ωPBE-D3(BJ)": 109.6, "CCSD(T)": 108.6, "ωB97M-V in C-PCM": 108.7}, {"member": "3 further water molecules", "note": "Hydrolysis.", "ωB97M-V": 103.9, "PBE0-D3(BJ)": 111.6, "r²SCAN-D4": 100.2, "LC-ωPBE-D3(BJ)": 108.4, "CCSD(T)": 108.5, "ωB97M-V in C-PCM": 108.3}, {"member": "4 further water molecules", "note": "Hydrolysis.", "ωB97M-V": 100.1, "PBE0-D3(BJ)": 108.1, "r²SCAN-D4": 97.8, "LC-ωPBE-D3(BJ)": 102.2, "ωB97M-V in C-PCM": 103.2}, {"member": "6 further water molecules", "note": "Hydrolysis.", "ωB97M-V": 99.3, "PBE0-D3(BJ)": 107.8, "r²SCAN-D4": 97.8, "LC-ωPBE-D3(BJ)": 100.4, "ωB97M-V in C-PCM": 98.5}], "agreement": {"margin": 4.0, "all methods": {"on_each_member's_sign": {"agree": 6, "disagree": 0}, "on_each_pair's_order": {"agree": 2, "disagree": 0, "too_close_to_tell": 13}}, "PBE0-D3(BJ) against ωB97M-V": {"on_each_member's_sign": {"agree": 6, "disagree": 0}, "on_each_pair's_order": {"agree": 3, "disagree": 0, "too_close_to_tell": 12}, "mean_difference": 6.97, "mean_absolute_difference_as_percent_of_the_mean_size": 7.0, "mean_absolute_difference_in_changes_between_members_as_percent_of_their_mean_size": null}, "r²SCAN-D4 against ωB97M-V": {"on_each_member's_sign": {"agree": 6, "disagree": 0}, "on_each_pair's_order": {"agree": 2, "disagree": 0, "too_close_to_tell": 13}, "mean_difference": -2.68, "mean_absolute_difference_as_percent_of_the_mean_size": 2.6, "mean_absolute_difference_in_changes_between_members_as_percent_of_their_mean_size": null}, "LC-ωPBE-D3(BJ) against ωB97M-V": {"on_each_member's_sign": {"agree": 6, "disagree": 0}, "on_each_pair's_order": {"agree": 5, "disagree": 0, "too_close_to_tell": 10}, "mean_difference": 3.1, "mean_absolute_difference_as_percent_of_the_mean_size": 3.0, "mean_absolute_difference_in_changes_between_members_as_percent_of_their_mean_size": null}, "ωB97M-V in C-PCM against ωB97M-V": {"on_each_member's_sign": {"agree": 6, "disagree": 0}, "on_each_pair's_order": {"agree": 6, "disagree": 0, "too_close_to_tell": 9}, "mean_difference": 4.18, "mean_absolute_difference_as_percent_of_the_mean_size": 4.3, "mean_absolute_difference_in_changes_between_members_as_percent_of_their_mean_size": null}, "CCSD(T) against ωB97M-V": {"on_each_member's_sign": {"agree": 4, "disagree": 0}, "on_each_pair's_order": {"agree": 0, "disagree": 0, "too_close_to_tell": 6}, "mean_difference": 3.17, "mean_absolute_difference_as_percent_of_the_mean_size": 3.0, "mean_absolute_difference_in_changes_between_members_as_percent_of_their_mean_size": null}}}, {"quantity": "the path's highest free energy above the separate reactants at 25 °C, in kJ/mol", "methods_and_checks": ["Each cluster is a free molecule, whose name gives the bond that breaks after a dash, or as atoms 1 and 2 of its SMILES, and one step's rate isn't a film's etch rate. The functionals' values are def2-TZVPD single points by PySCF 2.15.1, in SMD water unless another continuum is named, on B3LYP-D4's structures, which a learned potential proposed, and with B3LYP-D4's vibrations. Any CCSD(T) is Psi4 1.11's DLPNO, with MP2's correction to the basis limit and ωB97M-V's solvation. The separate reactants are the cluster alone, and the etchant with its waters, each at 1 mol/L but for water, which is pure. Every method's barrier is along the path whose top is the lowest found by ωB97M-V, though it may start from a minimum beside that path, and every method's highest free energy is on that same path, which needn't be the lowest by the other methods. These calculations missed their check against measurements. ωB97M-V's barriers are 13 kJ/mol (17%) off on average for molecules in water, and order 49 of 53 clearly different pairs rightly, but its differences are about as far off as the measured ones are large. Against films' etch rates it's 27 kJ/mol (30%) off for Si, Ge and their compounds, and 44 (54%) too low for metals' oxides. It orders only 24 of 35 clear pairs of films rightly, and wrongly makes nitride faster than silica in dilute HF, and Ge slower than Si in H₂O₂.", "A metal starts with at most four neighbours here, fewer than it has in many solids, and so may react far more easily than its film. Its levels include its uptake of water, which is taken to be fast, so they aren't like for like with a nonmetal's. It can take up only the case's own few waters, which it shares with any second metal, so it may still have too few.", {"for": ["no further water molecules", "1 further water molecule"], "about": "The continuum alone hydrates a small ion too weakly, so with few waters the separate reactants lie too high, by tens of kJ/mol where there are none, and the levels above them are too low. The barrier can still be much higher, with so little water to carry a proton or hydrate the group that leaves."}, "Water's own path also runs in such a bath, so a barrier above water's doesn't mean that this etchant slows the step."], "members": [{"member": "no further water molecules", "ωB97M-V": 29.8, "PBE0-D3(BJ)": 25.4, "r²SCAN-D4": 16.5, "LC-ωPBE-D3(BJ)": 31.1, "CCSD(T)": 27.6, "ωB97M-V in C-PCM": -4.9}, {"member": "1 further water molecule", "ωB97M-V": 51.0, "PBE0-D3(BJ)": 58.8, "r²SCAN-D4": 45.1, "LC-ωPBE-D3(BJ)": 58.5, "CCSD(T)": 49.7, "ωB97M-V in C-PCM": 27.2}, {"member": "2 further water molecules", "ωB97M-V": 59.5, "PBE0-D3(BJ)": 66.5, "r²SCAN-D4": 51.7, "LC-ωPBE-D3(BJ)": 67.5, "CCSD(T)": 60.8, "ωB97M-V in C-PCM": 37.6}, {"member": "3 further water molecules", "ωB97M-V": 67.0, "PBE0-D3(BJ)": 72.7, "r²SCAN-D4": 57.5, "LC-ωPBE-D3(BJ)": 75.4, "CCSD(T)": 70.1, "ωB97M-V in C-PCM": 49.3}, {"member": "4 further water molecules", "ωB97M-V": 66.8, "PBE0-D3(BJ)": 69.3, "r²SCAN-D4": 56.8, "LC-ωPBE-D3(BJ)": 74.1, "ωB97M-V in C-PCM": 42.0}, {"member": "6 further water molecules", "ωB97M-V": 59.2, "PBE0-D3(BJ)": 61.6, "r²SCAN-D4": 49.0, "LC-ωPBE-D3(BJ)": 63.7, "ωB97M-V in C-PCM": 35.9}], "agreement": {"margin": 4.0, "all methods": {"on_each_member's_sign": {"agree": 5, "disagree": 1}, "on_each_pair's_order": {"agree": 11, "disagree": 0, "too_close_to_tell": 4}}, "PBE0-D3(BJ) against ωB97M-V": {"on_each_member's_sign": {"agree": 6, "disagree": 0}, "on_each_pair's_order": {"agree": 11, "disagree": 0, "too_close_to_tell": 4}, "mean_difference": 3.5, "mean_absolute_difference_as_percent_of_the_mean_size": 8.9, "mean_absolute_difference_in_changes_between_members_as_percent_of_their_mean_size": 33.4}, "r²SCAN-D4 against ωB97M-V": {"on_each_member's_sign": {"agree": 6, "disagree": 0}, "on_each_pair's_order": {"agree": 12, "disagree": 0, "too_close_to_tell": 3}, "mean_difference": -9.45, "mean_absolute_difference_as_percent_of_the_mean_size": 17.0, "mean_absolute_difference_in_changes_between_members_as_percent_of_their_mean_size": 19.1}, "LC-ωPBE-D3(BJ) against ωB97M-V": {"on_each_member's_sign": {"agree": 6, "disagree": 0}, "on_each_pair's_order": {"agree": 13, "disagree": 0, "too_close_to_tell": 2}, "mean_difference": 6.17, "mean_absolute_difference_as_percent_of_the_mean_size": 11.1, "mean_absolute_difference_in_changes_between_members_as_percent_of_their_mean_size": 19.8}, "ωB97M-V in C-PCM against ωB97M-V": {"on_each_member's_sign": {"agree": 5, "disagree": 1}, "on_each_pair's_order": {"agree": 13, "disagree": 0, "too_close_to_tell": 2}, "mean_difference": -24.4, "mean_absolute_difference_as_percent_of_the_mean_size": 43.9, "mean_absolute_difference_in_changes_between_members_as_percent_of_their_mean_size": 40.3}, "CCSD(T) against ωB97M-V": {"on_each_member's_sign": {"agree": 4, "disagree": 0}, "on_each_pair's_order": {"agree": 6, "disagree": 0}, "mean_difference": 0.225, "mean_absolute_difference_as_percent_of_the_mean_size": 3.8, "mean_absolute_difference_in_changes_between_members_as_percent_of_their_mean_size": 15.4}}}]}